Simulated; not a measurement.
{"series": "Local modes of Mg_Hf–N_O(+3) across hosts", "what_changes": "the host", "about": "These values are gathered from the members' own records, and the series may have further members that aren't given here. A pair of members is compared in the methods that have both. The methods disagree on it if two put it in opposite orders, each by more than any stated margin, and it's otherwise too close to tell if one is within that margin. Signs are counted likewise. A percentage is null where the mean size is within the margin. Agreement between methods doesn't show that they're right.", "quantities": [{"quantity": "the harmonic wavenumber of the highest local vibrational mode of the defect's light atoms and their neighbours, in cm⁻¹", "methods_and_checks": ["Plane-wave PAW DFT in VASP, by finite displacements, in cells of 64 to 224 sites. Each method relaxes the defect itself, on one fixed lattice. A mode counts as local only outside the host's phonon bands, so a defect with none may still vibrate faster than one whose mode lies in a gap between them. Another method's value is for the mode that is highest in r²SCAN, though it may not be that method's own highest. It's r²SCAN's value times their ratio, which may be from a smaller cell or fewer k-points. A small v is a vacancy. For modes of heavier atoms, r²SCAN passed a check against 45 measured lines in semiconductors, with none in an oxide. It found no mode for one. Its harmonic values of the rest were 2.0% off on average and 9% at worst, and its changes between defects in one host were 8% off, with the right sign in 269 of the 270 that were over 3%. HSE06 was about 2% off, and PBEsol and RPBE 3 to 4% too low."], "members": [{"member": "Hf₀.₅Zr₀.₅O₂ in hafnia's polar orthorhombic form, with Hf and Zr in alternate (001) planes", "note": "In r²SCAN it lies 66% above the host's phonon bands. The light atom with the largest share is N (55%), which is nearest to O at 1.26 Å and O at 1.27 Å.", "r²SCAN": 1302.0, "HSE06": 1426.0, "PBEsol": 1273.0, "RPBE": 1241.0}, {"member": "polar orthorhombic HfO₂", "note": "In r²SCAN it lies 64% above the host's phonon bands. The light atom with the largest share is N (56%), which is nearest to O at 1.26 Å and O at 1.27 Å.", "r²SCAN": 1293.0, "HSE06": 1419.0, "PBEsol": 1264.0, "RPBE": 1232.0}], "agreement": {"margin": 10.0, "all methods": {"on_each_member's_sign": {"agree": 2, "disagree": 0}, "on_each_pair's_order": {"agree": 0, "disagree": 0, "too_close_to_tell": 1}}, "HSE06 against r²SCAN": {"on_each_member's_sign": {"agree": 2, "disagree": 0}, "on_each_pair's_order": {"agree": 0, "disagree": 0, "too_close_to_tell": 1}, "mean_difference": 125.0, "mean_absolute_difference_as_percent_of_the_mean_size": 9.6, "mean_absolute_difference_in_changes_between_members_as_percent_of_their_mean_size": null}, "PBEsol against r²SCAN": {"on_each_member's_sign": {"agree": 2, "disagree": 0}, "on_each_pair's_order": {"agree": 0, "disagree": 0, "too_close_to_tell": 1}, "mean_difference": -29.0, "mean_absolute_difference_as_percent_of_the_mean_size": 2.2, "mean_absolute_difference_in_changes_between_members_as_percent_of_their_mean_size": null}, "RPBE against r²SCAN": {"on_each_member's_sign": {"agree": 2, "disagree": 0}, "on_each_pair's_order": {"agree": 0, "disagree": 0, "too_close_to_tell": 1}, "mean_difference": -61.0, "mean_absolute_difference_as_percent_of_the_mean_size": 4.7, "mean_absolute_difference_in_changes_between_members_as_percent_of_their_mean_size": null}}}]}